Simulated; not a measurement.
{"formula": "Ti13Ir8Al9", "space_group": "R3m", "property": "orbital make-up of the electronic states", "method": {"name": "r²SCAN, with Löwdin's projections of the states", "program": "our DFT code", "known_error": "In our tests on 61 crystals, our DFT code and VASP agreed within 0.05 eV on a centre and 1 point on a share nine times in ten, but another choice of orbitals often changes a share by 10 to 60% of itself, and typically moves a centre by 0.1 eV, or by 0.3 for an early metal's d and 0.7 for a metal's p."}, "notes": ["Our DFT code projects the states on free atoms' orbitals, made orthogonal by Löwdin's method, and our own script averages over energy, so counts and shares are approximate.", "A shell's centre is the mean energy of the middle 80% of its filled states, over all its element's atoms, and its marks are the means around their 10% and 90% points. Its count includes its share of the bonds, so a formally empty shell has one too.", "Energies are from the Fermi level, and states are counted down to −12 eV, or −17 for Ti 3d and Al 3p. A shell may have gaps between its marks, so its centre is a mean and needn't be a level. Weight in a distant band can pull a mark far out, and the centre too.", "Densities of states are of both spins, and are converged to about 5%, except beside narrow peaks and in dips. Those at the Fermi level are averaged over about 0.1 eV, so beside a steep edge they take in its tail.", "The rest of the states lies in shells that aren't named, such as most elements' outer s, or in no orbital, as between the atoms. Most metals' empty p shells aren't projected on, so their neighbours' counts and shares take in part of that weight.", "These states are calculated without spin–orbit coupling, which would split Ir 5d.", "The remaining notes are on the crystal's structure and ground state.", "r²SCAN can give a metal moments that are too large, or that the real one lacks, and can choose the wrong order."], "values": {"filled_shells": {"Ti 3d": {"electrons_per_atom": 2.9, "centre_eV": -2.17, "lower_mark_eV": -4.9, "upper_mark_eV": -0.6}, "Ir 5d": {"electrons_per_atom": 8.0, "centre_eV": -3.8, "lower_mark_eV": -5.1, "upper_mark_eV": -2.3}, "Al 3p": {"electrons_per_atom": 2.5, "centre_eV": -3.53, "lower_mark_eV": -6.6, "upper_mark_eV": -1.0}}, "states_at_the_fermi_level_per_eV_per_atom": 0.052, "mean_states_per_eV_per_atom_in_ranges_from_the_fermi_level": {"−1.5 to 0 eV": 0.62, "−0.3 to 0 eV": 0.19, "0 to 0.3 eV": 0.17, "0 to 1.5 eV": 0.89}, "shares_at_the_fermi_level_percent": {"Ti 3d": 65, "Ir 5d": 14, "Al 3p": 14, "the rest": 7}, "states_at_the_fermi_level_per_eV_per_atom_of_its_element": {"Ti 3d": 0.078, "Ir 5d": 0.028, "Al 3p": 0.023}}, "structure": {"cell": {"a": 8.682, "c": 21.374}, "sites": [["Ti", "3a", 0, 0, 0], ["Ti", "9b", 0.1249, 0.8751, 0.3412], ["Ti", "9b", 0.1406, 0.8594, 0.6928], ["Ti", "9b", 0.1703, 0.8297, 0.8305], ["Ti", "9b", 0.1996, 0.8004, 0.2177], ["Ir", "3a", 0, 0, 0.1228], ["Ir", "3a", 0, 0, 0.6261], ["Ir", "9b", 0.1648, 0.8352, 0.9553], ["Ir", "9b", 0.1686, 0.8314, 0.4572], ["Al", "3a", 0, 0, 0.2422], ["Al", "3a", 0, 0, 0.4521], ["Al", "3a", 0, 0, 0.7766], ["Al", "9b", 0.1601, 0.8399, 0.0831], ["Al", "9b", 0.2079, 0.7921, 0.5708]], "relaxed_in": "r²SCAN", "starting_structure": "a guess, made by putting other elements into another crystal's structure, and relaxing or resizing it with learned potentials"}, "ground_state": {"method": "r²SCAN", "program": "our DFT code", "energy_above_hull_meV_per_atom": 0, "magnetic_order": "ferrimagnetic"}, "notes_on_the_results": {"notes": ["Within 1.5 eV of the Fermi level the density of states, per eV and atom and averaged over about 0.1 eV, is highest (1.33) at the upper end of that range. Within 1.5 eV of the Fermi level it is lowest (0.052) at the Fermi level."]}, "run_times": {"this_property": ["Our DFT code, r²SCAN single point with density of states (30 atoms, 5×5×5 k-mesh, 10×10×10 k-mesh for the density of states, spin-polarised): 13 min on 16 vCPUs (Intel Xeon)."]}}